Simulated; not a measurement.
{"what": "One Ar atom of 25 eV hits bare TiN(100), along the normal, as an ion from a plasma would", "aimed_at": "a point 0.1 Å from the highest Ti atom", "series": "Other records change one of the energy, the projectile, the angle, the aim and the surface.", "method": "Born–Oppenheimer dynamics on r²SCAN forces from plane-wave PAW DFT in VASP, at a cutoff of 400 eV, with the PAW files Ti_sv_GW, N_GW_new and Ar_GW, the Γ point, Gaussian smearing of 0.2 eV and no dipole correction. Our script moved the atoms by velocity Verlet, with a varying time step. The slab was relaxed in r²SCAN, to forces of 0.03 eV/Å, and starts at rest, with no thermal or zero-point motion. The Ar arrives as a neutral atom with 25 eV far from the surface, and stands for an ion that has been neutralised on its way in. The atoms at the slab's back are on weak springs, with friction and a mass of at least 16 daltons, so that they take up the shock as a deep solid would. Atoms over 5.3 Å to the side of the first contact have a weaker friction, which takes up what would have spread sideways, unless the projectile has touched them or they're off their sites. Spin-polarised states are tried as atoms come loose, but only for H and for those with two or more unpaired electrons when free, and not always for fast ones, which can be taken out from 1 Å beyond a bond's length. If a trial's state is lower, and the atom or group that gains the moment is loose, that gets the difference back as motion, having been pulled back by too high a state. Otherwise the difference is lost. Whatever comes clear of the slab is taken out of the cell, and its energy is corrected for the rest of its way by calculating it and the slab apart. The run ends 60 fs after the last atom had 1 eV or was on its way out, or at a limit of time or steps. It goes on for up to 510 fs after the hardest collision while a halogen, or a projectile heavier than He, is driven in and most of the energy is potential, since it may then rebound. If a bond has changed, an atom other than H is over 2 Å from its place, or the slab has gained or lost an atom, it's then relaxed with its back held, which is a sudden quench.", "surface": "The slab was cut from the bulk crystal, with 4 atomic layers. The lowest 2 are held at the bulk's places. For this impact it was repeated sideways, to 2.5 times the area and thickened by 2.1 Å of its crystal. The cell is Ti₁₀₀N₁₀₀, over 178 Å², and 8.5 Å thick. Here only 40 atoms count as its back, and the rest are free.", "known_errors": "This is one trajectory, and no yield or mean. The first collision changes smoothly with the aim and the energy, but what leaves and what damage stays can change wholly with a shift of a few tenths of an Å, as a real surface's vibrations would bring. The surface is undamaged, where one under a plasma is soon disordered. The electrons stay in their ground state, so an ion's neutralisation energy and any heating of the electrons are left out. The usual cells' sizes and frictions were tested with the learned potential NEP89 and a ZBL repulsion, on 780 impacts of Ar at 25 to 75 eV on 13 surfaces, against cells of about 800 to 1,500 atoms, which for the amorphous ones were wider but no deeper. The projectile's fate was the same in 97%, and the energy that it kept differed by a mean 0.4% of the impact's. Where either cell lost an atom off its top, both lost as many in about 70%. The counts of broken bonds differed by 28% of their mean. This sort of impact hasn't been checked against measurements.", "depths": "Depths count down from the host's top, which is the highest atom of its own elements in the slab at rest, outside any loose molecule, and are negative above that. Bonds are judged by distance.", "first_atoms_near_the_line_of_flight_in_r²SCAN": [{"atom": "Ti", "depth_Å": 0.18, "off_the_line_by_Å": 0.1, "bonded_to": "5 N", "its_shortest_bond_Å": 1.99, "Bader_charge_e": 1.83}, {"atom": "N", "depth_Å": 2.16, "off_the_line_by_Å": 0.1, "bonded_to": "6 Ti", "its_shortest_bond_Å": 1.99, "Bader_charge_e": -1.83}, {"atom": "Ti", "depth_Å": 4.26, "off_the_line_by_Å": 0.1, "bonded_to": "6 N", "its_shortest_bond_Å": 2.1, "Bader_charge_e": 1.81}, {"atom": "N", "depth_Å": 6.42, "off_the_line_by_Å": 0.1, "bonded_to": "6 Ti", "its_shortest_bond_Å": 2.03, "Bader_charge_e": -1.8}], "outcome_in_r²SCAN": "The Ar is reflected, and keeps 3.14 eV (12.6% of its energy). Nothing else leaves within 239 fs. No bond is left broken or new.", "the_trajectory_in_r²SCAN": {"fs": 239, "steps": 108, "the_projectile's_greatest_depth_Å": -1.13, "its_closest_approaches_Å": {"N": 2.36, "Ti": 1.53}, "what_came_clear": [{"what": "Ar", "through": "the top", "clear_after_fs": 145, "kinetic_energy_far_away_eV": 3.14, "degrees_from_the_normal": 6, "turned_by_degrees": 174, "cost_of_the_rest_of_its_way_when_taken_out_eV": 0.01}], "greatest_kinetic_energy_of_one_of_the_slab's_atoms_eV": {"Ti": {"in_the_trajectory": 13.92, "from_a_head-on_collision_of_two_free_atoms": 24.8}, "N": {"in_the_trajectory": 3.03, "from_a_head-on_collision_of_two_free_atoms": 19.22}}, "where_the_energy_is_at_the_end_eV": {"the_motion_of_all_that_left": 3.14, "the_motion_of_all_that_stayed": 7.54, "potential_energy": 7.88, "taken_up_by_friction": 6.43, "lost_by_the_total's_error": 0.01}, "some_steps": {"columns": ["fs", "the projectile's depth, Å", "its kinetic energy, eV", "its nearest atom, Å", "the slab's kinetic energy, eV", "the potential energy, eV"], "rows": [[1.2, -4.07, 25.03, "Ti 4.25", 0.0, -0.03], [7.1, -3.42, 25.01, "Ti 3.60", 0.0, -0.05], [13.0, -2.77, 24.97, "Ti 2.95", 0.0, -0.02], [18.9, -2.12, 24.24, "Ti 2.30", 0.0, 0.69], [25.2, -1.48, 15.99, "Ti 1.69", 0.51, 8.39], [29.9, -1.18, 2.54, "Ti 1.53", 6.74, 15.79], [46.1, -1.43, 2.19, "N 2.67", 6.79, 16.09], [63.2, -2.04, 2.94, "N 3.11", 8.23, 13.83], [81.1, -2.72, 3.17, "N 3.37", 9.94, 10.92], [97.6, -3.37, 3.21, "Ti 3.59", 12.17, 7.85], [114.8, -4.04, 3.18, "Ti 3.77", 9.79, 9.71], [131.7, -4.69, 3.16, "Ti 4.19", 8.36, 10.56], [172.0, null, null, null, 9.0, 8.6], [214.0, null, null, null, 6.24, 10.04]]}}, "the_hardest_collision": {"about": "The step with the greatest force on the projectile, before anything had left. Its potential energy counts from the slab at rest and the projectile far away, and is a single point in each method on r²SCAN's structures. ", "fs": 29.9, "depth_Å": -1.18, "nearest_atom": "Ti", "distance_Å": 1.53, "r²SCAN_force_eV_per_Å": 54.1, "the_projectile's_kinetic_energy_eV": 2.54, "potential_energy_eV": {"r²SCAN": 15.79, "r²SCAN+rVV10": 15.59, "PBEsol": 14.93, "RPBE": 16.33}, "the_methods'_spread": "1.40 eV, which is 6% of the impact's energy"}, "starting_structure": {"about": "36 atoms at and beneath the first contact, relaxed in r²SCAN. All places are in Cartesian Å, with x and y from the aim, and z from the host's top. The line of flight crosses x = y = 0 at z = -0.18.", "cell": [[12.673, 4.224, 0.0], [-4.224, 12.673, 0.0], [0.0, 0.0, 22.5]], "atoms": ["N 2.02 -0.03 0.00", "N -0.09 2.08 0.00", "N -0.09 -2.15 0.00", "N -2.21 -0.03 0.00", "N 4.13 2.08 0.00", "N 2.02 4.19 0.00", "N 4.13 -2.15 0.00", "N 2.02 -4.26 0.00", "N -2.21 4.19 0.00", "N -4.32 2.08 0.00", "N -2.21 -4.26 0.00", "Ti -0.09 -0.03 -0.18", "Ti 2.02 2.08 -0.18", "Ti 2.02 -2.15 -0.18", "Ti -2.21 2.08 -0.18", "Ti -2.21 -2.15 -0.18", "Ti 4.13 -0.03 -0.18", "Ti -0.09 4.19 -0.18", "Ti -0.09 -4.26 -0.18", "Ti -4.32 -0.03 -0.18", "N -0.09 -0.03 -2.16", "N 2.02 2.08 -2.16", "N 2.02 -2.15 -2.16", "N -2.21 2.08 -2.16", "N -2.21 -2.15 -2.16", "N 4.13 -0.03 -2.16", "N -0.09 4.19 -2.16", "N -0.09 -4.26 -2.16", "Ti 2.02 -0.03 -2.18", "Ti -0.09 2.08 -2.18", "Ti -0.09 -2.15 -2.18", "Ti -2.21 -0.03 -2.18", "Ti -0.09 -0.03 -4.26", "N 2.02 -0.03 -4.28", "N -0.09 2.08 -4.28", "N -0.09 -2.15 -4.28"]}, "run_times": ["r²SCAN relaxation in VASP, 2 runs (200 atoms): 3,911 to 8,617 s each on 32 vCPUs (AMD EPYC).", "single points of a free atom or molecule in VASP, in several spin states (r²SCAN) (1 atoms): 32 s on 16 vCPUs (AMD EPYC).", "a leg of a r²SCAN trajectory in VASP, 3 runs (201 atoms): 12,131 to 12,549 s each on 32 vCPUs (AMD EPYC, Intel Xeon).", "single points in VASP (r²SCAN, r²SCAN+rVV10, PBEsol, RPBE), 2 runs (200 to 201 atoms): 2,076 to 2,329 s each on 32 vCPUs (AMD EPYC).", "single points of a free atom or molecule in VASP, in several spin states (r²SCAN, r²SCAN+rVV10, PBEsol, RPBE) (1 atoms): 54 s on 16 vCPUs (AMD EPYC).", "r²SCAN single point in VASP, with Bader's charges by critic2 (200 atoms): 1,158 s on 32 vCPUs (AMD EPYC)."]}